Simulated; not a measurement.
{"formula": "Ba3Sr2Ti5O15", "space_group": "C2/m", "property": "the electronic and static permittivities, Born charges and optical vibrations at Γ", "method": {"name": "the dielectric response, starting from the crystal as relaxed in revPBE+D3", "program": "our DFT code", "run_in": "revPBE+D3", "as_run": ["Our DFT code calculated the response to a field and the vibrations at Γ by perturbation theory in revPBE+D3, for the relaxed crystal."], "by_quantity": ["birefringence: revPBE+D3, of the electrons alone, at long wavelengths; in size", "refractive index: revPBE+D3, of the electrons alone, at long wavelengths"], "in_general": "Perturbation theory gives the electronic permittivity and, except in most magnets, the Born charges. Where it can't take the ground state's functional, another stands in. Harmonic vibrations give the ions' part. Against measurements, r²SCAN's electronic permittivity was typically 5% off (HSE06's 2%), at worst 31% high or 66% low, and the top frequency 3%. Across 120 crystals, r²SCAN's static permittivity was typically 4% off below 20, and 21% above. Our DFT code gives the electrons' response and force constants. A repeat uses VASP. Our own scripts take slopes where runs give only forces or Berry phases, impose symmetry and sum rules, find the modes, and apply Gonze and Lee's formulas.", "caveats": ["The real crystal has Ba and Sr at random. This is an ordered model of it, in a supercell of five formula units, which isn't cubic."]}, "notes": ["Our DFT code calculated the response to a field and the vibrations at Γ by perturbation theory in revPBE+D3, for the relaxed crystal."], "caution": "Some of these results are doubtful; see the notes after them.", "structure": {"cell": {"a": 16.795, "b": 5.603, "c": 6.863, "beta": 105.8}, "sites": [["Ba", "2a", 0, 0, 0], ["Ba", "4i", 0.4002, 0, 0.6017], ["Sr", "4i", 0.1998, 0, 0.8002], ["Ti", "2c", 0, 0, 0.5], ["Ti", "4i", 0.2011, 0, 0.2999], ["Ti", "4i", 0.3979, 0, 0.0995], ["O", "2b", 0, 0.5, 0], ["O", "4f", 0.25, 0.25, 0.5], ["O", "4i", 0.1005, 0, 0.3994], ["O", "4i", 0.2994, 0, 0.1991], ["O", "8j", 0.0523, 0.2476, 0.7002], ["O", "8j", 0.1533, 0.2504, 0.0972]], "relaxed_in": "revPBE+D3", "starting_structure": "a guess, made by putting Sr on some of the Ba sites of a supercell of BaTiO3"}, "values": {"electronic_permittivity": 6.47, "static_permittivity": null, "refractive_index": 2.545, "birefringence": 0.003, "lowest_optical_vibration_at_Γ_in_cm⁻¹": -165, "highest_vibration_at_Γ_without_the_longitudinal_shift_in_cm⁻¹": 762, "highest_vibration_at_Γ_with_the_longitudinal_shift_in_cm⁻¹": 762}, "notes_on_the_results": {"notes": ["Electronic permittivity ε∞, with the ions held: 6.47 along b, and from 6.47 to 6.48 in the plane of a and c, with a mean of 6.47. Well below the gap and above the vibrations, the mean gives a refractive index of 2.545, and the birefringence is 0.003.", "Born charges in e, as means over directions, with their range over an element's sites: Ba +2.77 to +2.78, Sr +2.59, Ti +7.31 to +7.39, O −3.38 to −3.33.", "The static permittivity is too unsure to count as a result. A vibration at Γ is imaginary, at 165i cm⁻¹, so in revPBE+D3 the crystal would distort, unless zero-point motion or heat holds it. The ions' response holds only at a minimum. Moving the atoms along the vibration at 165i cm⁻¹ would lower the space group to C2. From the electrons and the real vibrations alone, the static permittivity would be 9.33 along b, and from 9.32 to 9.53 in the plane of a and c, with a mean of 9.39.", "Optical vibrations at Γ, without the longitudinal shift, run from 165i to 762 cm⁻¹, and number 72. Other imaginary ones lie at 165i and 163i cm⁻¹. The lowest one's kinetic energy is 56% O and 43% Ti, and the highest one's 97% O. With the field that a long polar wave brings, the polar vibrations reach 761 cm⁻¹ at most, so the highest frequency is still the 762 of one that isn't polar.", "By site, the lowest vibration's kinetic energy is 18% Ti2, 17% O5, 17% Ti3 and 17% O6."], "on_the_method": {"caveats": ["The static permittivity is too unsure to count as a result. A vibration at Γ is imaginary, at 165i cm⁻¹, so in revPBE+D3 the crystal would distort, unless zero-point motion or heat holds it.", "Other imaginary ones lie at 165i and 163i cm⁻¹."]}}, "run_times": {"this_calculation": ["Our DFT code, revPBE+D3 DFPT Γ-point phonons, permittivity and Born charges with their ground state (25 atoms, 60 k-points, further k-points of its own for the field's response): 82 s on 16 vCPUs (AMD EPYC)."]}}